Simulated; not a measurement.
{"material": "P-4m2 HgCdTe₂(100) [zincblende (110)] on P2₁2₁2₁ Ag₂SiO₃(010)", "family": "junctions of semiconductors and insulators", "design": {"substrate": "Ag2SiO3", "film": "HgCdTe2", "fit": 1}, "method": "One abrupt interface between two stoichiometric slabs in vacuum, at 0 K, with the film strained to the substrate. Indices are on the axes of each space group's standard setting. Each crystal was relaxed beforehand in r²SCAN+rVV10 in VASP. The learned potential PET-MAD ranked its faces and endings, and with D3 chose the arrangement, and but for magnetic metals and some other magnets set the film's thinning and inner displacements and each slab's far face, which DFT holds as they are. r²SCAN+rVV10 in our DFT code (PAW, 480 eV, dipole correction) relaxed up to 6 Å on each side of the interface, and the same atoms of each slab alone, for up to three pairs of endings. The values are those of the pair with the highest work of separation less the cost of its two cuts, which is the potential's less what the bare slabs gain in DFT. Band edges are those of the unstrained bulk crystals in HSE06, plus any spin–orbit shift from r²SCAN in VASP, lined up by the atoms' potentials in each slab's middle, and followed to the interface along any field there.", "check_against_measurements": {"summary": "The valence offsets were compared with published measurements on 103 pairs, whatever face was measured, and the conduction offsets on 40, many of them derived from measured gaps. They were 0.91 and 0.93 eV off (root mean square). Half of the valence offsets were within 0.38 eV, but 19 missed by over 1 eV, and the worst by 3.9 eV. Sorted afterwards, those with a face that is said to be made neutral by a partly filled plane, or with a warning of a field, did no better than predicting no change, and those with a gap of over 6 eV were about 1.2 eV off. The work and the dipole are unchecked. About a fifth of the library was added after this comparison: most of its magnets, ordered alloys and semimetals, every crystal of over 24 atoms, and those with Pr, Nd or a noble gas.", "properties": {"valence offset": {"bar": "missed, with a mean error in a change of 0.92 eV, against a bar of 0.35 and 1.76 for predicting no change", "least_change_taken_as_resolved": "0.95 eV"}, "conduction offset": {"bar": "missed, with a mean error in a change of 0.70 eV, against a bar of 0.35 and 1.42 for predicting no change", "least_change_taken_as_resolved": "0.95 eV"}}}, "warnings": ["Spin–orbit coupling may close or invert HgCdTe₂'s gap, which these edges don't allow for, so they may be out by a few tenths of an eV.", "Under this face, HgCdTe₂'s ordered cell has planes with unlike shares of Hg and Cd, where a random alloy's are alike. So its bare levels and the values belong to this ordering and ending, and needn't be the alloy's.", "HgCdTe₂ is a small ordered cell, which stands for a crystal whose mixed atoms are usually disordered. Its gap and band edges may differ from a random one's by a few tenths of an eV.", "Nothing tests how far the two crystals would react in time, or whether this interface could be grown. Other faces, endings or oxygen contents can give very different values."], "caution": "Some of these results are doubtful; see the notes after them.", "substrate": {"formula": "Ag2SiO3", "space_group": "P2_12_12_1", "lattice_lengths_A": [4.551, 6.998, 9.953], "face": "(010)", "cells_in_the_ending": 1, "outer_planes_before_relaxing": "AgO, AgSiO at 1.7 Å, O at 2.0 Å, O₂ at 3.0 Å (the cut goes through a plane of Ag₂O, and leaves it partly filled, with AgO)", "on_the_relaxed_bare_face": "each element's outermost atom lies at a depth of 0.0 Å for O, 0.3 Å for Ag and 1.5 Å for Si", "hse06_gap_eV": 2.02, "r2scan_rvv10_gap_without_spin_orbit_coupling_eV": 0.99, "spin_orbit_coupling_included": true, "bare_ionisation_energy_eV": 6.85, "bare_electron_affinity_eV": 4.84}, "film": {"formula": "HgCdTe2", "space_group": "P-4m2", "lattice_lengths_A": [4.609, 4.609, 6.555], "face": "(100)", "cells_in_the_ending": 1, "outer_planes_before_relaxing": "CdTe, HgTe at 2.3 Å", "on_the_relaxed_bare_face": "each element's outermost atom lies at a depth of 0.0 Å for Te, 0.8 Å for Cd and 2.4 Å for Hg", "note": "The lattice lengths are the unstrained crystal's, and the bare levels the strained film's.", "hse06_gap_eV": 0.43, "r2scan_rvv10_gap_without_spin_orbit_coupling_eV": 0.29, "spin_orbit_coupling_included": true, "bare_ionisation_energy_eV": 5.1, "bare_electron_affinity_eV": 4.67}, "fit": "3 cells of HgCdTe₂(100) on 2 of Ag₂SiO₃(010), with [010] along [100], in 90.6 Å² and 228 atoms; the film is strained by +1.2% and −1.3% in the plane and −0.2% along its normal", "values": {"valence_offset_eV": 1.0, "conduction_offset_eV": -0.59, "work_of_separation_J_per_m2": 1.02, "shortest_distance_across_A": 2.14, "interface_dipole_eV": -0.75, "alignment": "straddling (type I), with the lower conduction edge in HgCdTe₂ and the higher valence edge in HgCdTe₂"}, "standard_errors": {}, "definitions": {"valence_offset_eV": "The film's valence edge less the substrate's.", "conduction_offset_eV": "The film's conduction edge less the substrate's.", "work_of_separation_J_per_m2": "The energy to part the interface into two relaxed slabs, with the film still strained.", "shortest_distance_across_A": "The shortest distance between an atom of the substrate and one of the film.", "interface_dipole_eV": "How far joining raises the film's levels against the substrate's, from where a common vacuum level puts them."}, "search": ["the learned potential PET-MAD, with D3's dispersion, relaxed 32 placings of 2 pairs of endings, and has a work of separation of 1.02 J/m² for this one", "Ag₂SiO₃ ends, before relaxing and in one cell of its face, in AgO, AgSiO at 1.7 Å, O at 2.0 Å, O₂ at 3.0 Å (the cut goes through a plane of Ag₂O, and leaves it partly filled, with AgO)", "HgCdTe₂ ends, before relaxing and in one cell of its face, in CdTe, HgTe at 2.3 Å", "HgCdTe₂'s indices are on its ordered cell's axes, and its (100) is the (110) face of its parent zincblende"], "other_endings": ["in the same DFT with HgCdTe₂ ending in HgTe, CdTe at 2.3 Å, which ranks 0.20 J/m² behind: valence offset +1.00 eV, conduction offset −0.59 eV, dipole −0.65 eV and work of separation 0.82 J/m², with a bare ionisation energy of 5.21 eV for HgCdTe₂ and Hg–O nearest across (its joined cell's furthest atom, of Hg, moved 2.73 Å; less sure, for a rearranged joined cell)"], "bonding": "shortest distance across 2.14 Å (Cd–O, the film's atom first); contacts within 1.17 times their covalent radii and 0.7 Å of both atoms' shortest: Cd–O 4.4 per nm² at 2.14–2.34 Å, Te–Ag 8.8 per nm² at 2.66–3.08 Å, Hg–Ag 1.1 per nm² at 3.06 Å", "structure": {"cell_A": [[4.551, 0.0, 0.0], [0.0, 19.905, 0.0], [0.0, 0.0, 60.48]], "symbols": "Ag O Ag Si O O O O Si Ag Ag O O Ag Ag Si O O O O Si Ag Ag O O Ag Ag Si O O O O Si Ag Ag O O Ag Ag Si O O O O Si Ag Ag O O Ag Ag Si O O O O Si Ag Ag O O Ag Ag Si O O O O Si Ag Ag O O Ag Ag Si O O O O Si Ag O Ag Ag O Ag Si O O O O Si Ag Ag O O Ag Ag Si O O O O Si Ag Ag O O Ag Ag Si O O O O Si Ag Ag O O Ag Ag Si O O O O Si Ag Ag O O Ag Ag Si O O O O Si Ag Ag O O Ag Ag Si O O O O Si Ag Ag O O Ag Ag Si O O O O Si Ag O Ag Hg Te Cd Te Hg Te Cd Te Hg Te Cd Te Hg Te Cd Te Hg Te Cd Te Hg Te Cd Te Hg Te Cd Te Hg Te Cd Te Hg Te Cd Te Hg Te Cd Te Hg Te Cd Te Hg Te Cd Te Hg Te Cd Te Hg Te Cd Te Hg Te Cd Te", "substrate_atoms": 168, "positions_from_the_learned_potential_A": [[1.98, 6.81, 7.03], [0.23, 5.71, 6.71], [0.62, 8.76, 8.49], [4.21, 5.6, 8.19], [3.55, 7.1, 8.53], [3.06, 4.46, 8.41], [0.78, 5.33, 9.38], [1.32, 2.73, 9.54], [1.98, 4.21, 9.61], [2.67, 1.15, 9.74], [2.32, 7.5, 10.24], [4.14, 9.67, 10.25], [2.63, 4.5, 11.07], [4.45, 2.78, 11.29], [4.12, 5.96, 11.66], [0.22, 9.34, 11.69], [0.86, 7.84, 11.79], [1.37, 0.5, 12.04], [3.65, 9.44, 12.89], [3.2, 2.1, 13.14], [2.51, 0.63, 13.22], [1.83, 3.81, 13.28], [2.18, 7.18, 13.54], [0.41, 5.34, 13.75], [1.86, 0.36, 14.67], [0.1, 2.2, 14.87], [0.45, 8.78, 15.14], [4.32, 5.61, 15.19], [3.62, 7.08, 15.28], [3.18, 4.46, 15.53], [0.9, 5.49, 16.39], [1.35, 2.88, 16.63], [2.04, 4.35, 16.72], [2.72, 1.17, 16.78], [2.37, 7.75, 17.04], [4.14, 9.59, 17.25], [2.69, 4.61, 18.16], [4.45, 2.77, 18.37], [4.1, 6.15, 18.63], [0.23, 9.32, 18.69], [0.93, 7.85, 18.78], [1.38, 0.51, 19.03], [3.65, 9.44, 19.88], [3.2, 2.1, 20.13], [2.51, 0.63, 20.22], [1.83, 3.81, 20.28], [2.18, 7.18, 20.54], [0.41, 5.34, 20.74], [1.86, 0.36, 21.66], [0.1, 2.2, 21.87], [0.45, 8.78, 22.13], [4.32, 5.61, 22.19], [3.62, 7.08, 22.28], [3.18, 4.46, 22.52], [0.9, 5.49, 23.38], [1.35, 2.88, 23.63], [2.04, 4.35, 23.72], [2.72, 1.17, 23.77], [2.37, 7.75, 24.04], [4.14, 9.59, 24.24], [2.69, 4.61, 25.16], [4.45, 2.77, 25.37], [4.1, 6.15, 25.63], [0.23, 9.32, 25.69], [0.93, 7.85, 25.77], [1.35, 0.52, 26.04], [3.67, 9.48, 26.89], [3.12, 2.06, 27.14], [2.48, 0.57, 27.23], [1.76, 3.93, 27.21], [2.23, 7.26, 27.7], [0.49, 5.66, 27.83], [1.91, 0.09, 28.64], [0.04, 2.19, 28.71], [0.25, 8.92, 29.37], [4.37, 5.59, 29.29], [3.63, 7.0, 29.68], [3.19, 4.43, 29.25], [0.95, 5.17, 30.41], [1.49, 2.55, 30.21], [2.13, 4.01, 30.46], [2.48, 0.4, 30.91], [2.99, 3.97, 31.81], [4.35, 2.19, 31.95], [1.98, 16.76, 7.03], [0.23, 15.66, 6.71], [0.62, 18.71, 8.49], [4.21, 15.56, 8.19], [3.55, 17.06, 8.53], [3.06, 14.41, 8.41], [0.78, 15.29, 9.38], [1.32, 12.69, 9.54], [1.98, 14.16, 9.61], [2.67, 11.1, 9.74], [2.32, 17.45, 10.24], [4.14, 19.62, 10.25], [2.63, 14.45, 11.07], [4.45, 12.73, 11.29], [4.12, 15.91, 11.66], [0.22, 19.29, 11.69], [0.86, 17.8, 11.79], [1.37, 10.45, 12.04], [3.65, 19.39, 12.89], [3.2, 12.05, 13.14], [2.51, 10.58, 13.22], [1.83, 13.76, 13.28], [2.18, 17.13, 13.54], [0.41, 15.29, 13.75], [1.86, 10.31, 14.67], [0.1, 12.15, 14.87], [0.45, 18.74, 15.14], [4.32, 15.56, 15.19], [3.62, 17.03, 15.28], [3.18, 14.42, 15.53], [0.9, 15.44, 16.39], [1.35, 12.83, 16.63], [2.04, 14.3, 16.72], [2.72, 11.12, 16.78], [2.37, 17.7, 17.04], [4.14, 19.54, 17.25], [2.69, 14.57, 18.16], [4.45, 12.73, 18.37], [4.1, 16.1, 18.63], [0.23, 19.28, 18.69], [0.93, 17.81, 18.78], [1.38, 10.46, 19.03], [3.65, 19.39, 19.88], [3.2, 12.05, 20.13], [2.51, 10.58, 20.22], [1.83, 13.76, 20.28], [2.18, 17.13, 20.54], [0.41, 15.29, 20.74], [1.86, 10.31, 21.66], [0.1, 12.15, 21.87], [0.45, 18.74, 22.13], [4.32, 15.56, 22.19], [3.62, 17.03, 22.28], [3.18, 14.42, 22.52], [0.9, 15.44, 23.38], [1.35, 12.83, 23.63], [2.04, 14.3, 23.72], [2.72, 11.12, 23.77], [2.37, 17.7, 24.04], [4.14, 19.54, 24.24], [2.69, 14.57, 25.16], [4.45, 12.73, 25.37], [4.1, 16.1, 25.63], [0.23, 19.28, 25.69], [0.93, 17.81, 25.77], [1.39, 10.47, 25.93], [3.65, 19.36, 26.87], [3.14, 12.11, 27.12], [2.49, 10.62, 27.16], [1.74, 13.98, 27.25], [2.19, 17.3, 27.73], [0.44, 15.73, 27.88], [1.76, 10.28, 28.52], [4.55, 12.31, 28.85], [0.08, 19.06, 29.42], [4.3, 15.77, 29.32], [3.53, 17.13, 29.79], [3.14, 14.59, 29.36], [0.88, 15.52, 30.49], [1.41, 12.91, 30.46], [2.06, 14.37, 30.61], [2.5, 10.8, 30.58], [2.86, 14.69, 31.98], [4.03, 12.72, 32.02], [0.33, 1.92, 52.96], [2.6, 16.55, 53.77], [2.6, 17.98, 51.33], [0.32, 19.67, 51.23], [0.33, 1.47, 48.96], [2.6, 16.42, 48.95], [2.6, 18.05, 46.65], [0.32, 19.71, 46.66], [0.33, 1.47, 44.36], [2.6, 16.42, 44.35], [2.6, 18.05, 42.05], [0.32, 19.71, 42.06], [0.33, 1.47, 39.76], [2.6, 16.42, 39.75], [2.6, 18.05, 37.45], [0.32, 19.71, 37.46], [0.22, 1.18, 34.93], [2.48, 16.58, 34.92], [3.2, 16.91, 32.05], [0.18, 19.43, 32.46], [0.33, 15.19, 52.96], [2.6, 9.91, 53.77], [2.6, 11.34, 51.33], [0.32, 13.03, 51.23], [0.33, 14.74, 48.96], [2.6, 9.79, 48.95], [2.6, 11.42, 46.65], [0.32, 13.08, 46.66], [0.33, 14.74, 44.36], [2.6, 9.79, 44.35], [2.6, 11.42, 42.05], [0.32, 13.08, 42.06], [0.33, 14.74, 39.76], [2.6, 9.79, 39.75], [2.6, 11.42, 37.45], [0.32, 13.08, 37.46], [0.17, 15.09, 35.6], [2.68, 10.09, 35.08], [2.68, 7.92, 31.49], [0.06, 10.06, 32.02], [0.33, 8.55, 52.96], [2.6, 3.28, 53.77], [2.6, 4.71, 51.33], [0.32, 6.4, 51.23], [0.33, 8.1, 48.96], [2.6, 3.15, 48.95], [2.6, 4.78, 46.65], [0.32, 6.44, 46.66], [0.33, 8.1, 44.36], [2.6, 3.15, 44.35], [2.6, 4.78, 42.05], [0.32, 6.44, 42.06], [0.33, 8.1, 39.76], [2.6, 3.15, 39.75], [2.6, 4.78, 37.45], [0.32, 6.44, 37.46], [0.4, 8.56, 35.57], [2.57, 2.9, 35.29], [3.25, 5.06, 33.63], [1.0, 6.71, 33.41]], "relaxed_positions_A": [[1.98, 6.81, 7.03], [0.23, 5.71, 6.71], [0.62, 8.76, 8.49], [4.21, 5.6, 8.19], [3.55, 7.1, 8.53], [3.06, 4.46, 8.41], [0.78, 5.33, 9.38], [1.32, 2.73, 9.54], [1.98, 4.21, 9.61], [2.67, 1.15, 9.74], [2.32, 7.5, 10.24], [4.14, 9.67, 10.25], [2.63, 4.5, 11.07], [4.45, 2.78, 11.29], [4.12, 5.96, 11.66], [0.22, 9.34, 11.69], [0.86, 7.84, 11.79], [1.37, 0.5, 12.04], [3.65, 9.44, 12.89], [3.2, 2.1, 13.14], [2.51, 0.63, 13.22], [1.83, 3.81, 13.28], [2.18, 7.18, 13.54], [0.41, 5.34, 13.75], [1.86, 0.36, 14.67], [0.1, 2.2, 14.87], [0.45, 8.78, 15.14], [4.32, 5.61, 15.19], [3.62, 7.08, 15.28], [3.18, 4.46, 15.53], [0.9, 5.49, 16.39], [1.35, 2.88, 16.63], [2.04, 4.35, 16.72], [2.72, 1.17, 16.78], [2.37, 7.75, 17.04], [4.14, 9.59, 17.25], [2.69, 4.61, 18.16], [4.45, 2.77, 18.37], [4.1, 6.15, 18.63], [0.23, 9.32, 18.69], [0.93, 7.85, 18.78], [1.38, 0.51, 19.03], [3.65, 9.44, 19.88], [3.2, 2.1, 20.13], [2.51, 0.63, 20.22], [1.83, 3.81, 20.28], [2.18, 7.18, 20.54], [0.41, 5.34, 20.74], [1.86, 0.36, 21.66], [0.1, 2.2, 21.87], [0.45, 8.78, 22.13], [4.32, 5.61, 22.19], [3.62, 7.08, 22.28], [3.18, 4.46, 22.52], [0.9, 5.49, 23.38], [1.35, 2.88, 23.63], [2.04, 4.35, 23.72], [2.72, 1.17, 23.77], [2.37, 7.75, 24.04], [4.14, 9.59, 24.24], [2.69, 4.61, 25.16], [4.45, 2.77, 25.37], [4.1, 6.15, 25.63], [0.23, 9.32, 25.69], [0.93, 7.85, 25.77], [1.35, 0.52, 26.03], [3.66, 9.49, 26.89], [3.14, 2.07, 27.14], [2.49, 0.59, 27.22], [1.75, 3.91, 27.22], [2.2, 7.24, 27.68], [0.46, 5.61, 27.82], [1.9, 0.16, 28.63], [0.04, 2.16, 28.75], [0.28, 8.85, 29.3], [4.34, 5.55, 29.28], [3.59, 6.97, 29.63], [3.17, 4.38, 29.27], [0.92, 5.16, 30.4], [1.46, 2.53, 30.29], [2.1, 4.0, 30.49], [2.63, 0.43, 30.8], [2.96, 4.0, 31.84], [4.31, 2.23, 32.04], [1.98, 16.76, 7.03], [0.23, 15.66, 6.71], [0.62, 18.71, 8.49], [4.21, 15.56, 8.19], [3.55, 17.06, 8.53], [3.06, 14.41, 8.41], [0.78, 15.29, 9.38], [1.32, 12.69, 9.54], [1.98, 14.16, 9.61], [2.67, 11.1, 9.74], [2.32, 17.45, 10.24], [4.14, 19.62, 10.25], [2.63, 14.45, 11.07], [4.45, 12.73, 11.29], [4.12, 15.91, 11.66], [0.22, 19.29, 11.69], [0.86, 17.8, 11.79], [1.37, 10.45, 12.04], [3.65, 19.39, 12.89], [3.2, 12.05, 13.14], [2.51, 10.58, 13.22], [1.83, 13.76, 13.28], [2.18, 17.13, 13.54], [0.41, 15.29, 13.75], [1.86, 10.31, 14.67], [0.1, 12.15, 14.87], [0.45, 18.74, 15.14], [4.32, 15.56, 15.19], [3.62, 17.03, 15.28], [3.18, 14.42, 15.53], [0.9, 15.44, 16.39], [1.35, 12.83, 16.63], [2.04, 14.3, 16.72], [2.72, 11.12, 16.78], [2.37, 17.7, 17.04], [4.14, 19.54, 17.25], [2.69, 14.57, 18.16], [4.45, 12.73, 18.37], [4.1, 16.1, 18.63], [0.23, 19.28, 18.69], [0.93, 17.81, 18.78], [1.38, 10.46, 19.03], [3.65, 19.39, 19.88], [3.2, 12.05, 20.13], [2.51, 10.58, 20.22], [1.83, 13.76, 20.28], [2.18, 17.13, 20.54], [0.41, 15.29, 20.74], [1.86, 10.31, 21.66], [0.1, 12.15, 21.87], [0.45, 18.74, 22.13], [4.32, 15.56, 22.19], [3.62, 17.03, 22.28], [3.18, 14.42, 22.52], [0.9, 15.44, 23.38], [1.35, 12.83, 23.63], [2.04, 14.3, 23.72], [2.72, 11.12, 23.77], [2.37, 17.7, 24.04], [4.14, 19.54, 24.24], [2.69, 14.57, 25.16], [4.45, 12.73, 25.37], [4.1, 16.1, 25.63], [0.23, 19.28, 25.69], [0.93, 17.81, 25.77], [1.39, 10.47, 25.93], [3.64, 19.36, 26.87], [3.14, 12.12, 27.11], [2.49, 10.63, 27.15], [1.74, 13.95, 27.26], [2.18, 17.3, 27.72], [0.45, 15.69, 27.85], [1.74, 10.32, 28.52], [4.56, 12.27, 28.87], [0.2, 18.93, 29.34], [4.31, 15.75, 29.3], [3.54, 17.13, 29.72], [3.16, 14.57, 29.37], [0.89, 15.54, 30.48], [1.41, 12.93, 30.51], [2.07, 14.39, 30.63], [2.52, 10.86, 30.57], [2.89, 14.73, 31.99], [4.05, 12.71, 32.04], [0.36, 1.94, 52.94], [2.64, 16.57, 53.75], [2.63, 18.0, 51.31], [0.35, 19.69, 51.21], [0.36, 1.49, 48.94], [2.64, 16.44, 48.93], [2.63, 18.07, 46.63], [0.36, 19.73, 46.64], [0.36, 1.49, 44.34], [2.64, 16.44, 44.33], [2.63, 18.07, 42.03], [0.36, 19.73, 42.04], [0.36, 1.49, 39.74], [2.64, 16.44, 39.73], [2.63, 18.07, 37.43], [0.36, 19.73, 37.44], [0.3, 1.18, 34.87], [2.51, 16.6, 34.92], [3.29, 16.92, 32.03], [0.26, 19.42, 32.38], [0.36, 15.21, 52.94], [2.64, 9.93, 53.75], [2.63, 11.36, 51.31], [0.35, 13.05, 51.21], [0.36, 14.76, 48.94], [2.64, 9.81, 48.93], [2.63, 11.44, 46.63], [0.36, 13.1, 46.64], [0.36, 14.76, 44.34], [2.64, 9.81, 44.33], [2.63, 11.44, 42.03], [0.36, 13.1, 42.04], [0.36, 14.76, 39.74], [2.64, 9.81, 39.73], [2.63, 11.44, 37.43], [0.36, 13.1, 37.44], [0.2, 15.14, 35.62], [2.66, 10.14, 35.04], [2.47, 7.98, 31.33], [0.06, 9.98, 31.96], [0.36, 8.57, 52.94], [2.64, 3.3, 53.75], [2.63, 4.73, 51.31], [0.35, 6.42, 51.21], [0.36, 8.12, 48.94], [2.64, 3.17, 48.93], [2.63, 4.8, 46.63], [0.36, 6.46, 46.64], [0.36, 8.12, 44.34], [2.64, 3.17, 44.33], [2.63, 4.8, 42.03], [0.36, 6.46, 42.04], [0.36, 8.12, 39.74], [2.64, 3.17, 39.73], [2.63, 4.8, 37.43], [0.36, 6.46, 37.44], [0.37, 8.64, 35.58], [2.64, 2.91, 35.26], [3.36, 5.11, 33.63], [1.09, 6.71, 33.46]], "largest_force_eV_per_A": 0.026}, "notes_on_the_results": {"warnings": ["Ag₂SiO₃'s bare levels, and so the dipole, are those of its partly filled plane, and may be far from a real surface's. So may the line-up, where the crystals hardly bond.", "The joined cell has rearranged, moving an atom of Cd in HgCdTe₂ by 3.8 Å, and another search could end elsewhere."]}, "run_times": ["structure search with the learned potential PET-MAD and D3 (228 atoms): 1,014 s on 16 vCPUs (AMD EPYC).", "r²SCAN+rVV10 potentials and edges of a bulk crystal in our DFT code, 2 runs (4 to 24 atoms): 4 to 16 s each on 16 vCPUs (AMD EPYC).", "HSE06 band edges of a bulk crystal in our DFT code (24 atoms): 9 s on 60 vCPUs (AMD EPYC).", "HSE06 band edges of a bulk crystal in our DFT code (4 atoms): 8 s on 16 vCPUs (AMD EPYC).", "r²SCAN+rVV10 relaxation of a slab in our DFT code, 5 runs (60 to 228 atoms): 104 to 2,495 s each on 16 vCPUs (AMD EPYC, Intel Xeon).", "r²SCAN+rVV10 single point of a slab in our DFT code, 2 runs (228 atoms): 323 to 342 s each on 60 vCPUs (AMD EPYC, Intel Xeon).", "r²SCAN+rVV10 single point of a slab in our DFT code, 3 runs (60 to 168 atoms): 104 to 292 s each on 16 vCPUs (AMD EPYC, Intel Xeon)."]}